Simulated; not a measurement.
{"formula": "Y5MgZn6", "space_group": "Immm", "property": "Bader charges", "method": {"name": "r²SCAN, with Bader's analysis of the density", "program": "our DFT code", "known_error": "In our tests on over 100 crystals, our DFT code's and VASP's mean charges of an element differed by 0.01 e in the median, and by about 0.3 e at most, in perchlorates, where our DFT code's match a calculation with all the electrons."}, "notes": ["A Bader charge is not an oxidation state: in a salt it's usually smaller, and in an alloy it also counts how the atoms share the space.", "Our own script averages the atoms' charges, and gives any maximum of the density on a bond between two like atoms of a non-metal or metalloid to those atoms.", "Electrons between the atoms, as in an electride, count as an atom's unless the density has a maximum there."], "structure": {"cell": {"a": 4.916, "b": 7.09, "c": 15.003}, "sites": [["Y", "2a", 0, 0, 0], ["Y", "4i", 0, 0, 0.3373], ["Y", "4j", 0.5, 0, 0.1701], ["Mg", "2d", 0.5, 0, 0.5], ["Zn", "4h", 0, 0.2392, 0.5], ["Zn", "8l", 0, 0.2592, 0.1603]], "relaxed_in": "r²SCAN", "starting_structure": "a guess, made by putting other elements into a known structure and scaling its cell"}, "values": {"mean_charges_e": {"Y": 1.47, "Mg": 1.48, "Zn": -1.47}, "mean_basin_volumes_Å3": {"Y": 17.4, "Mg": 7.3, "Zn": 27.8}}, "ground_state": {"method": "r²SCAN", "program": "our DFT code", "energy_above_hull_meV_per_atom": 33, "magnetic_order": "none"}, "run_times": {"this_property": ["Our DFT code, r²SCAN single point with Bader charges (12 atoms, 320 k-points): 35 s on 4 vCPUs (AMD EPYC)."]}}